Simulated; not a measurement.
{"film": "amorphous In–Ga oxide (In:Ga = 1:5)", "defect": "a doubly ionised oxygen vacancy", "series": "Oxygen vacancies in whole cells of amorphous In–Ga–Zn oxides, from film to film", "method": "Plane-wave PAW DFT in our DFT code, at the one k-point (¼, ¼, ¼) and at the film's own fixed lattice. r²SCAN found the structures, with the middle of a smooth cutoff at 330 eV in the searches and then at 540 eV. HSE06, DD-PBE0 and HISS are single points at those structures, at 510 eV. DD-PBE0 has 1/ε∞ = 0.298 of exact exchange, by the film's calculated ε∞, and HISS is a double range-separated hybrid. An even number of electrons was relaxed without spin, and then tested for a lower magnetic state in r²SCAN, but not in the hybrids. \"HSE06, relaxed\" has each structure converged again in HSE06. The search alone was at the k-point (½, ½, ½). A site is named by the metals about its O in the perfect film. A vacancy's site is the O's place that is left over when all O are matched to those by the least movement. The vacancy was relaxed at every O, and again with each near O halfway into it. Further starts came from a learned potential, which relaxed nine hard shakes at every O, and annealed the 16 lowest sites for 16 ps at up to 900 K. The neutral vacancy was relaxed at every O and about the lowest ionised forms, with metals drawn together, but had no anneal of its own, which may raise the level. A neutral form counts only if it keeps its electrons, though one that gives them to the conduction band may lie lower. A minimum or a hop wasn't kept if its atoms that move over 0.5 Å (16 or more, for a neutral form) form a chain across the cell, and so join their own images. A glass can relax for good when it's disturbed. So at low or limiting minima the defect was undone and the film relaxed, and any gain of over 0.05 eV was added back there, and at each minimum that is nearer to that film than to the first. That test can miss a gain, so a low site may still owe some of its depth to one. It can also find a gain that a form hadn't taken, which puts that form too high. A vacancy's O was put back in its own place and in other holes, 24 of them for the lowest sites. Hops between those minima were then tried in rounds, the likeliest to carry the flow first, by nudged elastic bands, and each saddle was converged and relaxed down both sides. It gets the lesser of their gains, and lies no lower than either. A converged elastic band also joins its own ends, at its top, and a low one that failed to was run longer, with twice the images. A band can step over a narrow saddle or a gain, or pass through a minimum or a hop that spans the cell, and so may join its ends too low. A minimum's chain across the cell was counted from the first film. But once the search had ended, up to two refused minima of charge +2 were tested further, if they lay over 0.05 eV under the lowest and had no chain as counted from a film that had relaxed for good. Each was kept if it stayed that low after more tests for a gain, and also after allowing for its change against plain vacancies in a cell four times as large. A gain that those tests found was also added back at any kept minimum that is nearer to its film than to every earlier one. The long-range barrier is the top of the lowest way that was found from a site to its own periodic image, over the cell's lowest site, without the zero-point energy. The diffusivity D is that of one defect in equilibrium on the whole periodic network, as the mean of three axes. The search aims at the lowest way in any direction, so D is often that of one channel, which repeats from cell to cell. Rates are from harmonic transition-state theory with quantum modes and no thermal expansion, times Skodje and Truhlar's tunnelling factor for a parabolic barrier. A prefactor is one saddle's rate divided by exp(−barrier/kT), so it includes the zero-point energy, which the barrier leaves out. Every method's rate has r²SCAN's prefactor, in which any other mode within 15 cm⁻¹ of zero counts as 15. The modes are the whole cell's, at the search's settings. A site's share of the time includes its vibrations' free energy, and a rate from the lowest site counts only for that site's share. Only the sites and saddles that matter most were converged at 540 eV, and have their own hybrids and modes. The rest keep the search's energies, moved as those moved on average, though a hybrid can reorder them by a few tenths of an eV. A linear fit of ours, of the hybrids' energies to interatomic distances, then picked any further minima of charge +2 that a hybrid might put under the lowest, and up to three of those were converged too. One was passed over if it lay in another relaxed film, or if its own or a neighbour's undoing showed a gain in r²SCAN, or by that fit one of over half its depth in a hybrid. No value is the fit's. It also picked saddles to converge, where their assumed heights made a hybrid's way across seem too low or too high. A step's free energy is never taken as lower than that of either end. Where unconverged minima more than halved D in that way, the weightiest were converged too. A missed hop would make D too low, and a missed deeper site too high. A real film also has rarer and deeper sites than one cell, and other defects that trap, so fewer defects should move more slowly there. A formation energy has the Fermi level at the same method's conduction edge, with the atoms at rest, counts O from ½O₂ and H from ½H₂, and has Kumagai and Oba's correction for a charge's images, as the mean over the cell's converged structures at that charge. The level is the Fermi level at which the lowest forms that were found at the two charges tie, wherever they lie in the cell. It's counted from that edge, so one in the gap is negative. D is the vacancy's, as the net flow of O that it carries, and not a tracer's. D at the edge is for the Fermi level at the conduction edge, if the ionised vacancy freely becomes the cell's lowest neutral one, which is assumed not to move. That one's hops would raise it, and a lower neutral form would lower it. It leaves out the charge +1, and the change in vibrations between those two. In, Ga and Zn count as bonded to O within 2.65, 2.35 and 2.5 Å, and to H within 2.45, 2.2 and 2.25. A bond to O is broken or made if it passes that by 0.15 Å on both sides.", "film's_making": "The film is modelled by 8 cubic, periodic and stoichiometric cells of 180 atoms, with no surface and no hydrogen of their own. A learned potential cooled each from a melt, at 10 K/ps from 1,900 to 700 K, at no pressure. r²SCAN relaxed the cells to zero pressure, though a cube keeps a shear stress of about 1 GPa, and aged them: it put a vacancy (neutral, and +2) or a proton at each O, or a hydride beside each metal atom, relaxed, undid that and relaxed again, and kept any form that was over 0.04 eV lower with no O–O or metal–metal bond. A wider search can still find lower ones. A sputtered or ALD film isn't made so, and its structure may differ.", "known_errors": "An ionised vacancy's change fills much of so small a cell, so one cell's figures are rough. In six cells of different compositions, r²SCAN's search went on with more starts at every O, about 65% more hops and a longer anneal at 1,000 K. That found a lower way across in three, by 0.10 to 0.32 eV, and moved the barrier by 0.13 eV (root mean square; 9%) and D at 300 °C by 0.9 of a decade. In 12 cells the lowest site and the two weightiest saddles were converged again in a cell eight times as large, in r²SCAN at the lower cutoff and with no new search. The heights of 19 saddles moved by 0.27 eV (root mean square; 19% of the mean barrier), and by up to 0.8, while 5 didn't converge. None of those cells was of lowered density. A minimum that is nearer to several relaxed films than to the first takes the greatest of their gains, which may be too much. At the search's own sites every method takes r²SCAN's gain, which the lowest has in about a third of the cells. Some of a site's depth in a hybrid may be a gain of the film's that r²SCAN lacks. The remaining tests were of single hops in such films. At the full cutoff and with opposite finite differences, 12 hops' r²SCAN prefactors moved by 0.08 of a decade (root mean square; 20%), but the harmonic approximation itself wasn't tested. At the same structures, 31 r²SCAN barriers differed in VASP by 0.05 eV (root mean square; 6%). Against the RPA at the same structures, 36 barriers of defects with H were on average 12% lower in r²SCAN, and 7 to 8% in HSE06 and DD-PBE0, while HISS's scattered by 12%. For 24 of bare vacancies, the root mean square difference was 5% in HSE06 and DD-PBE0, 10% in r²SCAN and 14% in HISS.", "lab_check": "We found no measured barrier or rate that is known to be this defect's, so these values are unchecked. Models of films' anneals and transistors' drift that were built on like calculations have missed their tests against measurements.", "cell": {"name": "cell 3", "atoms": "In12 Ga60 O108", "side_Å": 13.06, "film's_density_g/cm³": 5.5, "defects_per_cm³": "4e+20"}, "search": "839 relaxations and 630 tried hops gave 738 minima and 335 saddles that were kept. Of those, 7 sites and 5 tops were converged at 540 eV and kept, which in r²SCAN at 300 °C have 98% of the defect's time and 96% of the resistance. The main ones are given.", "lowest_sites": [{"site": "O 89 (Ga2)", "film's_change": {"furthest_move": "Ga by 1.17 Å", "move_over_0.5_Å": "5 Ga and 3 O", "bonds_broken": "1 In–O and 4 Ga–O", "bonds_made": "1 In–O and 6 Ga–O"}, "over_the_lowest_eV": {"r²SCAN": 0.0, "HSE06": 0.0, "DD-PBE0": 0.0, "HISS": 0.0, "HSE06, relaxed": 0.0}, "share_of_the_defect's_time_in_r²SCAN": {"100 °C": "47%", "400 °C": "29%"}}, {"site": "O 89 (Ga2)", "film's_change": {"furthest_move": "Ga by 1.17 Å", "move_over_0.5_Å": "5 Ga and 4 O", "bonds_broken": "1 In–O and 5 Ga–O", "bonds_made": "2 In–O and 6 Ga–O"}, "over_the_lowest_eV": {"r²SCAN": 0.1, "HSE06": 0.11, "DD-PBE0": 0.11, "HISS": 0.1, "HSE06, relaxed": 0.15}, "share_of_the_defect's_time_in_r²SCAN": {"100 °C": "1%", "400 °C": "3%"}}, {"site": "O 143 (InGa2)", "film's_change": {"furthest_move": "Ga by 1.86 Å", "move_over_0.5_Å": "6 Ga, 1 In and 5 O", "bonds_broken": "1 In–O and 8 Ga–O", "bonds_made": "3 In–O and 10 Ga–O"}, "over_the_lowest_eV": {"r²SCAN": 0.15, "HSE06": 0.36, "DD-PBE0": 0.51, "HISS": 0.73, "HSE06, relaxed": 0.41}, "share_of_the_defect's_time_in_r²SCAN": {"100 °C": "51%", "400 °C": "63%"}, "notes": ["Here or in a minimum beside it the film itself has relaxed for good, for which 0.54 eV, from the search, was added to every method's energy."]}], "lowest_way_across_in_r²SCAN": {"steps": 14, "sites": "O 91 (InGa2), O 157 (Ga3), O 89 (Ga2), O 166 (In2Ga2), O 91 (InGa2)"}, "limiting_steps": [{"step": "the film rearranges about the defect", "top": "a saddle", "sites": ["In2Ga2", "InGa2"], "O_moves_Å": 1.46, "film's_change": {"furthest_move": "O by 1.46 Å", "move_over_0.5_Å": "7 O and 1 Ga", "bonds_broken": "1 In–O and 4 Ga–O", "bonds_made": "3 In–O and 3 Ga–O"}, "moving_O's_metals": "Ga at 1.82 Å (4 O), In at 2.08 Å (5 O), In at 2.37 Å (7 O)", "atoms_within_3.5_Å_of_the_moving_O_xyz": "O 0.00 0.00 0.00; Ga 1.17 -0.63 -1.25; In -2.07 -0.01 0.25; In 0.28 -1.25 2.00; Ga -0.07 2.09 -1.23; O -1.22 0.48 2.23; O 1.21 1.02 -2.12; O 1.52 0.62 2.26; O -1.97 -1.48 -1.33; O 2.75 -0.45 -0.35; O -1.05 2.61 0.28; O 0.74 -2.16 -2.03; In -0.07 2.20 2.20; In 2.74 1.36 0.67; O -0.22 -3.04 0.77; Ga -1.09 -3.10 -0.85; O -1.48 1.80 -2.55", "imaginary_wavenumber_cm⁻¹": 108, "over_the_lowest_site_eV": {"r²SCAN": 1.59, "HSE06": 1.81, "DD-PBE0": 1.9, "HISS": 2.08, "HSE06, relaxed": 1.85}, "prefactor_from_r²SCAN's_lowest_site_THz": {"100 °C": 8.4, "200 °C": 6.0, "300 °C": 5.0, "400 °C": 4.5}, "share_of_the_network's_resistance_in_r²SCAN": {"100 °C": "96%", "400 °C": "55%"}, "sets_the_barrier_in": ["r²SCAN", "HSE06", "DD-PBE0", "HSE06, relaxed"]}, {"step": "O moves into the vacancy", "top": "a saddle", "sites": ["In2Ga2", "InGa2"], "O_moves_Å": 1.59, "film's_change": {"furthest_move": "O by 1.59 Å", "move_over_0.5_Å": "6 O", "bonds_broken": "1 In–O and 5 Ga–O", "bonds_made": "3 In–O and 5 Ga–O"}, "moving_O's_metals": "Ga at 1.78 Å (4 O), In at 2.19 Å (5 O), In at 2.47 Å (6 O)", "atoms_within_3.5_Å_of_the_moving_O_xyz": "O 0.00 0.00 0.00; Ga -0.02 0.08 -1.78; In -0.35 0.38 2.13; In 2.37 -0.48 0.50; O 1.26 -1.31 2.09; O 2.01 1.42 1.30; O -1.41 -1.38 1.99; In -2.03 -2.01 0.05; O -0.17 -2.90 -0.09; O 1.17 -1.17 -2.46; O 0.51 1.69 -2.39; Ga 1.25 2.84 0.38; Ga 1.14 -2.70 -1.36; O -2.22 1.70 1.62; O -1.56 -0.16 -2.84; O -0.33 3.35 -0.33", "imaginary_wavenumber_cm⁻¹": 108, "over_the_lowest_site_eV": {"r²SCAN": 1.8, "HSE06": 2.01, "DD-PBE0": 2.09, "HISS": 2.19, "HSE06, relaxed": 2.05}, "prefactor_from_r²SCAN's_lowest_site_THz": {"100 °C": 150.0, "200 °C": 120.0, "300 °C": 110.0, "400 °C": 100.0}, "share_of_the_network's_resistance_in_r²SCAN": {"100 °C": "2%", "400 °C": "33%"}}, {"step": "O moves into the vacancy", "top": "a saddle", "sites": ["In2Ga2", "Ga3"], "O_moves_Å": 1.84, "film's_change": {"furthest_move": "O by 2.24 Å", "move_over_0.5_Å": "8 O, 4 Ga and 1 In", "bonds_broken": "4 In–O and 6 Ga–O", "bonds_made": "4 In–O and 7 Ga–O"}, "moving_O's_metals": "Ga at 1.76 Å (4 O), Ga at 1.77 Å (4 O)", "atoms_within_3.5_Å_of_the_moving_O_xyz": "O 0.00 0.00 0.00; Ga 1.76 -0.02 0.05; Ga -1.75 -0.05 -0.24; O 2.22 -1.68 0.69; O -1.98 -0.62 -2.04; O 2.32 0.97 1.49; O 0.91 -0.95 -2.62; In 0.43 -2.50 1.48; O -2.42 1.67 -0.55; O -0.88 1.26 2.58; O -0.11 -2.98 -0.60; Ga -0.52 0.19 -3.00; O -2.81 -1.06 0.82; O 3.05 0.26 -1.30; O 0.78 -1.09 3.15", "imaginary_wavenumber_cm⁻¹": 143, "over_the_lowest_site_eV": {"r²SCAN": 1.9, "HSE06": 1.98, "DD-PBE0": 1.99, "HISS": 1.92, "HSE06, relaxed": 2.03}, "prefactor_from_r²SCAN's_lowest_site_THz": {"100 °C": 35.0, "200 °C": 37.0, "300 °C": 38.0, "400 °C": 39.0}, "share_of_the_network's_resistance_in_r²SCAN": {"100 °C": "0%", "400 °C": "3%"}, "sets_the_barrier_in": ["HISS"]}], "long-range_barrier_eV": {"r²SCAN": 1.59, "HSE06": 1.81, "DD-PBE0": 1.9, "HISS": 1.92, "HSE06, relaxed": 1.85}, "its_range_across_methods": {"eV": 0.33, "percent_of_their_mean": 18}, "that_barrier_plus_the_lowest_site's_formation_energy_eV": {"r²SCAN": 4.06, "HSE06": 4.41, "DD-PBE0": 5.47, "HISS": 5.35, "HSE06, relaxed": 4.48}, "plainly_relaxed_vacancies_over_the_lowest_site_in_r²SCAN_eV": {"least": 0.47, "median": 1.76}, "level_(+2/0)_between_the_lowest_forms,_from_the_conduction_edge_eV": {"r²SCAN": 0.26, "HSE06": 0.08, "DD-PBE0": -0.37, "HISS": -0.18, "HSE06, relaxed": 0.07}, "diffusivity": {"100 °C": {"log10_of_D_in_cm²/s": {"r²SCAN": -23.2, "HSE06": -25.8, "DD-PBE0": -26.9, "HISS": -26.7, "HSE06, relaxed": -26.3}, "range_in_decades": 3.7, "log10_of_D_at_the_edge": {"r²SCAN": -23.2, "HSE06": -25.8, "DD-PBE0": -36.8, "HISS": -31.4, "HSE06, relaxed": -26.3}}, "200 °C": {"log10_of_D_in_cm²/s": {"r²SCAN": -18.8, "DD-PBE0": -21.4, "HISS": -21.2, "HSE06, relaxed": -21.1}, "range_in_decades": 2.6, "log10_of_D_at_the_edge": {"r²SCAN": -18.8, "DD-PBE0": -29.2, "HISS": -24.9, "HSE06, relaxed": -21.1}}, "300 °C": {"log10_of_D_in_cm²/s": {"r²SCAN": -15.9, "DD-PBE0": -17.8, "HISS": -17.6, "HSE06, relaxed": -17.6}, "range_in_decades": 1.9, "log10_of_D_at_the_edge": {"r²SCAN": -15.9}}, "400 °C": {"log10_of_D_in_cm²/s": {"r²SCAN": -13.9, "HSE06": -14.9, "DD-PBE0": -15.3, "HISS": -15.2, "HSE06, relaxed": -15.2}, "range_in_decades": 1.4, "log10_of_D_at_the_edge": {"r²SCAN": -13.9, "HSE06": -14.9, "HSE06, relaxed": -15.2}}}, "Arrhenius_fit_of_D": {"activation_energy_eV": {"r²SCAN": 1.55, "HSE06": 1.81, "DD-PBE0": 1.92, "HISS": 1.92, "HSE06, relaxed": 1.85}, "log10_of_D0_in_cm²/s": {"r²SCAN": -2.3, "HSE06": -1.4, "DD-PBE0": -0.9, "HISS": -0.8, "HSE06, relaxed": -1.3}}, "notes": ["The defect was undone at 52 minima of charge +2, and gains of up to 0.54 eV were added back at 158 of all 738. Without that, r²SCAN's barrier in the search would be 1.99 eV and not 1.59.", "At 1 of the converged sites and tops the run in relaxed HSE06 failed or moved away, so the HSE06 single point stands in, plus the others' mean change on relaxing."], "run_times": ["rough r²SCAN relaxations of a search, in our DFT code, 118 runs (180 atoms): 57 to 1,654 s each on 4 vCPUs (AMD EPYC, Intel Xeon).", "rough r²SCAN searches for saddles, from guesses or nudged elastic bands, with their descents, in our DFT code, 420 runs (179 atoms): 84 to 6,849 s each on 4 vCPUs (AMD EPYC, Intel Xeon).", "rough r²SCAN searches for saddles, from guesses or nudged elastic bands, with their descents, in our DFT code, 60 runs (179 atoms): 30 to 126 s each on one H200.", "rough r²SCAN relaxations of a search, in our DFT code, 62 runs (180 atoms): 8 to 32 s each on one H200.", "rough r²SCAN relaxations of a search, in our DFT code, 2 runs (180 atoms): 11 to 18 s each on one H100.", "rough r²SCAN nudged elastic bands with twice the images, and their saddles and descents, in our DFT code (179 atoms): 3,585 s on 8 vCPUs (Intel Xeon).", "r²SCAN relaxation and single point, in our DFT code, 7 runs (179 atoms): 232 to 599 s each on 8 vCPUs (AMD EPYC, Intel Xeon).", "single points in HSE06, DD-PBE0, HISS, with the search for lower states, in our DFT code, 12 runs (179 atoms): 40 to 72 s each on one H100.", "HSE06 relaxation and single point, in our DFT code, 7 runs (179 atoms): 22 to 38 s each on one H100.", "the whole cell's rough r²SCAN force constants, by finite differences, in our DFT code, 12 runs (179 atoms): 127 to 190 s each on one H100.", "r²SCAN saddle search and single point, in our DFT code, 5 runs (179 atoms): 200 to 1,006 s each on 8 vCPUs (AMD EPYC, Intel Xeon).", "HSE06 saddle search and single point, in our DFT code, 4 runs (179 atoms): 29 to 34 s each on one H100.", "the molecule O₂ in each method, in our DFT code (2 atoms): 52 s on one H200."]}